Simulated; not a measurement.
{"material": "P4₂/nmc ZrO₂(001) on P4/nmm LaCuOS(001)", "family": "junctions of semiconductors and insulators", "design": {"substrate": "LaCuOS", "film": "ZrO2 P4_2/nmc", "fit": 1}, "method": "One abrupt interface between two stoichiometric slabs in vacuum, at 0 K, with the film strained to the substrate. Indices are on the axes of each space group's standard setting. Each crystal was relaxed beforehand in r²SCAN+rVV10 in VASP. The learned potential PET-MAD ranked its faces and endings, and with D3 chose the arrangement, and but for magnetic metals and some other magnets set the film's thinning and inner displacements and each slab's far face, which DFT holds as they are. r²SCAN+rVV10 in our DFT code (PAW, 480 eV, dipole correction) relaxed up to 6 Å on each side of the interface, and the same atoms of each slab alone, for up to three pairs of endings. The values are those of the pair with the highest work of separation less the cost of its two cuts, which is the potential's less what the bare slabs gain in DFT. Band edges are those of the unstrained bulk crystals in HSE06, plus any spin–orbit shift from r²SCAN in VASP, lined up by the atoms' potentials in each slab's middle, and followed to the interface along any field there.", "check_against_measurements": {"summary": "The valence offsets were compared with published measurements on 103 pairs, whatever face was measured, and the conduction offsets on 40, many of them derived from measured gaps. They were 0.91 and 0.93 eV off (root mean square). Half of the valence offsets were within 0.38 eV, but 19 missed by over 1 eV, and the worst by 3.9 eV. Sorted afterwards, those with a face that is said to be made neutral by a partly filled plane, or with a warning of a field, did no better than predicting no change, and those with a gap of over 6 eV were about 1.2 eV off. The work and the dipole are unchecked. About a fifth of the library was added after this comparison: most of its magnets, ordered alloys and semimetals, every crystal of over 24 atoms, and those with Pr, Nd or a noble gas.", "properties": {"valence offset": {"bar": "missed, with a mean error in a change of 0.92 eV, against a bar of 0.35 and 1.76 for predicting no change", "least_change_taken_as_resolved": "0.95 eV"}, "conduction offset": {"bar": "missed, with a mean error in a change of 0.70 eV, against a bar of 0.35 and 1.42 for predicting no change", "least_change_taken_as_resolved": "0.95 eV"}}}, "warnings": ["Nothing tests how far the two crystals would react in time, or whether this interface could be grown. Other faces, endings or oxygen contents can give very different values."], "caution": "Some of these results are doubtful; see the notes after them.", "substrate": {"formula": "LaCuOS", "space_group": "P4/nmm", "lattice_lengths_A": [3.965, 3.965, 8.464], "face": "(001)", "cells_in_the_ending": 1, "outer_planes_before_relaxing": "Cu, S at 1.3 Å, La at 3.0 Å (the cut goes through a plane of Cu₂, and leaves it partly filled, with Cu)", "on_the_relaxed_bare_face": "each element's outermost atom lies at a depth of 0.0 Å for Cu, 0.8 Å for S, 2.5 Å for La and 3.8 Å for O", "hse06_gap_eV": 2.86, "r2scan_rvv10_gap_without_spin_orbit_coupling_eV": 1.91, "spin_orbit_coupling_included": true, "bare_ionisation_energy_eV": 5.03, "bare_electron_affinity_eV": 2.17}, "film": {"formula": "ZrO2", "space_group": "P4_2/nmc", "lattice_lengths_A": [3.596, 3.596, 5.201], "face": "(001)", "cells_in_the_ending": 1, "outer_planes_before_relaxing": "O, Zr at 1.0 Å, O at 2.1 Å, O at 2.6 Å", "on_the_relaxed_bare_face": "each element's outermost atom lies at a depth of 0.0 Å for O and 1.0 Å for Zr", "note": "The lattice lengths are the unstrained crystal's, and the bare levels the strained film's.", "hse06_gap_eV": 5.69, "r2scan_rvv10_gap_without_spin_orbit_coupling_eV": 4.58, "spin_orbit_coupling_included": true, "bare_ionisation_energy_eV": 8.94, "bare_electron_affinity_eV": 3.24}, "fit": "5 cells of ZrO₂(001) on 4 of LaCuOS(001), with [120] along [100], in 62.9 Å² and 201 atoms; the film is strained by −1.4% and −1.4% in the plane and +0.7% along its normal", "values": {"valence_offset_eV": -4.36, "conduction_offset_eV": -1.53, "work_of_separation_J_per_m2": 0.81, "shortest_distance_across_A": 1.96, "interface_dipole_eV": -0.45, "alignment": "staggered (type II), with the lower conduction edge in ZrO₂ and the higher valence edge in LaCuOS"}, "standard_errors": {}, "definitions": {"valence_offset_eV": "The film's valence edge less the substrate's.", "conduction_offset_eV": "The film's conduction edge less the substrate's.", "work_of_separation_J_per_m2": "The energy to part the interface into two relaxed slabs, with the film still strained.", "shortest_distance_across_A": "The shortest distance between an atom of the substrate and one of the film.", "interface_dipole_eV": "How far joining raises the film's levels against the substrate's, from where a common vacuum level puts them."}, "search": ["the learned potential PET-MAD, with D3's dispersion, relaxed 32 placings, and has a work of separation of 1.03 J/m² for this one", "LaCuOS ends, before relaxing and in one cell of its face, in Cu, S at 1.3 Å, La at 3.0 Å (the cut goes through a plane of Cu₂, and leaves it partly filled, with Cu)", "ZrO₂ ends, before relaxing and in one cell of its face, in O, Zr at 1.0 Å, O at 2.1 Å, O at 2.6 Å"], "other_endings": [], "bonding": "shortest distance across 1.96 Å (O–Cu, the film's atom first); contacts within 1.17 times their covalent radii and 0.7 Å of both atoms' shortest: O–Cu 6.4 per nm² at 1.96–2.02 Å", "structure": {"cell_A": [[7.929, 0.0, 0.0], [0.0, 7.929, 0.0], [0.0, 0.0, 57.6]], "symbols": "Cu S La O O La S Cu Cu S La O O La S Cu Cu S La O O La S Cu Cu S La O O La S Cu Cu S La O O La S Cu Cu S La O O La S Cu Cu S La O O La S Cu Cu S La O O La S Cu Cu S La O O La S Cu Cu S La O O La S Cu Cu S La O O La S Cu Cu S La O O La S Cu O Zr O O Zr O O Zr O O Zr O O Zr O O Zr O O Zr O O Zr O O Zr O O Zr O O Zr O O Zr O O Zr O O Zr O O Zr O O Zr O O Zr O O Zr O O Zr O O Zr O O Zr O O Zr O O Zr O O Zr O O Zr O O Zr O O Zr O O Zr O O Zr O O Zr O O Zr O O Zr O O Zr O O Zr O O Zr O", "substrate_atoms": 96, "positions_from_the_learned_potential_A": [[7.92, 7.92, 6.72], [0.0, 1.97, 7.5], [1.98, 0.0, 9.25], [0.0, 0.0, 10.49], [1.98, 1.98, 10.51], [0.0, 1.98, 11.77], [1.98, 0.0, 13.36], [0.0, 0.0, 14.71], [1.98, 1.98, 14.71], [0.0, 1.98, 16.06], [1.98, 0.0, 17.68], [0.0, 0.0, 18.94], [1.98, 1.98, 18.94], [0.0, 1.98, 20.21], [1.98, 0.0, 21.83], [0.0, 0.0, 23.18], [1.98, 1.98, 23.18], [0.0, 1.98, 24.52], [1.97, 0.02, 26.19], [0.0, 0.0, 27.43], [1.98, 2.01, 27.41], [0.01, 1.99, 28.73], [2.01, 0.31, 30.29], [2.24, 2.24, 31.32], [7.92, 3.95, 6.72], [0.0, 5.94, 7.5], [1.98, 3.97, 9.25], [0.0, 3.96, 10.49], [1.98, 5.95, 10.51], [0.0, 5.95, 11.77], [1.98, 3.96, 13.36], [0.0, 3.96, 14.71], [1.98, 5.95, 14.71], [0.0, 5.95, 16.06], [1.98, 3.96, 17.68], [0.0, 3.96, 18.94], [1.98, 5.95, 18.94], [0.0, 5.95, 20.21], [1.98, 3.96, 21.83], [0.0, 3.96, 23.18], [1.98, 5.95, 23.18], [0.0, 5.95, 24.52], [1.97, 3.98, 26.18], [0.0, 3.97, 27.43], [1.97, 5.97, 27.42], [7.92, 5.95, 28.73], [2.01, 4.26, 30.39], [2.01, 6.23, 31.32], [3.96, 7.92, 6.72], [3.97, 1.97, 7.5], [5.95, 0.0, 9.25], [3.97, 0.0, 10.49], [5.95, 1.98, 10.51], [3.97, 1.98, 11.77], [5.95, 0.0, 13.36], [3.96, 0.0, 14.71], [5.95, 1.98, 14.71], [3.96, 1.98, 16.06], [5.95, 0.0, 17.68], [3.96, 0.0, 18.94], [5.95, 1.98, 18.94], [3.96, 1.98, 20.21], [5.95, 0.0, 21.83], [3.96, 0.0, 23.18], [5.95, 1.98, 23.18], [3.96, 1.98, 24.52], [5.96, 7.91, 26.19], [3.97, 0.0, 27.37], [5.97, 1.97, 27.42], [3.98, 1.98, 28.68], [5.9, 7.64, 30.28], [5.97, 1.71, 31.35], [3.96, 3.95, 6.72], [3.97, 5.94, 7.5], [5.95, 3.97, 9.25], [3.97, 3.96, 10.49], [5.95, 5.95, 10.51], [3.97, 5.95, 11.77], [5.95, 3.96, 13.36], [3.96, 3.96, 14.71], [5.95, 5.95, 14.71], [3.96, 5.95, 16.06], [5.95, 3.96, 17.68], [3.96, 3.96, 18.94], [5.95, 5.95, 18.94], [3.96, 5.95, 20.21], [5.95, 3.96, 21.83], [3.96, 3.96, 23.18], [5.95, 5.95, 23.18], [3.96, 5.95, 24.52], [5.96, 3.95, 26.18], [3.97, 3.96, 27.39], [5.95, 5.92, 27.41], [3.95, 5.95, 28.67], [5.93, 3.67, 30.4], [5.71, 5.69, 31.3], [7.13, 6.23, 50.88], [5.54, 7.02, 49.91], [6.34, 0.68, 48.95], [7.13, 6.23, 48.25], [0.0, 7.81, 47.25], [6.35, 0.69, 46.23], [7.14, 6.24, 45.65], [5.56, 7.03, 44.62], [6.35, 0.68, 43.57], [7.14, 6.24, 43.06], [0.01, 7.82, 42.0], [6.35, 0.69, 40.95], [7.14, 6.24, 40.44], [5.56, 7.03, 39.38], [6.34, 0.69, 38.32], [7.14, 6.25, 37.75], [0.0, 7.82, 36.76], [6.39, 0.8, 35.73], [7.21, 6.39, 35.01], [5.62, 7.16, 34.08], [6.35, 0.9, 33.13], [3.96, 7.82, 50.88], [2.37, 0.68, 49.91], [3.17, 2.27, 48.95], [3.96, 7.82, 48.25], [4.76, 1.47, 47.25], [3.18, 2.27, 46.23], [3.97, 7.82, 45.65], [2.38, 0.68, 44.62], [3.18, 2.27, 43.57], [3.97, 7.82, 43.06], [4.76, 1.48, 42.0], [3.18, 2.27, 40.95], [3.97, 7.82, 40.44], [2.38, 0.68, 39.38], [3.16, 2.28, 38.31], [3.97, 7.83, 37.74], [4.76, 1.48, 36.75], [3.23, 2.38, 35.71], [4.04, 0.05, 34.98], [2.4, 0.74, 34.08], [3.17, 2.38, 33.1], [5.55, 3.06, 50.88], [3.96, 3.85, 49.91], [4.75, 5.44, 48.95], [5.55, 3.06, 48.25], [6.34, 4.64, 47.25], [4.76, 5.44, 46.23], [5.56, 3.07, 45.65], [3.97, 3.86, 44.62], [4.76, 5.44, 43.57], [5.56, 3.06, 43.06], [6.35, 4.65, 42.0], [4.76, 5.44, 40.95], [5.56, 3.07, 40.44], [3.97, 3.86, 39.38], [4.76, 5.44, 38.31], [5.54, 3.07, 37.76], [6.32, 4.66, 36.77], [4.83, 5.61, 35.72], [5.6, 3.23, 35.05], [4.01, 3.95, 34.08], [4.83, 5.55, 33.1], [2.37, 4.65, 50.88], [0.79, 5.44, 49.91], [1.58, 7.02, 48.95], [2.37, 4.64, 48.25], [3.17, 6.23, 47.25], [1.59, 7.03, 46.23], [2.39, 4.65, 45.65], [0.8, 5.44, 44.62], [1.59, 7.03, 43.57], [2.38, 4.65, 43.06], [3.18, 6.24, 42.0], [1.59, 7.03, 40.95], [2.39, 4.65, 40.44], [0.8, 5.44, 39.38], [1.59, 7.03, 38.32], [2.38, 4.66, 37.76], [3.17, 6.23, 36.76], [1.66, 7.17, 35.73], [2.47, 4.76, 35.06], [0.83, 5.47, 34.14], [1.7, 7.01, 33.13], [0.79, 1.47, 50.88], [7.13, 2.27, 49.91], [7.92, 3.85, 48.95], [0.79, 1.47, 48.25], [1.59, 3.05, 47.25], [0.01, 3.86, 46.23], [0.8, 1.48, 45.65], [7.14, 2.27, 44.62], [0.0, 3.86, 43.57], [0.8, 1.48, 43.06], [1.59, 3.06, 42.0], [0.01, 3.86, 40.95], [0.8, 1.48, 40.44], [7.14, 2.27, 39.38], [7.92, 3.86, 38.32], [0.79, 1.49, 37.75], [1.61, 3.06, 36.77], [0.06, 3.98, 35.74], [0.86, 1.6, 35.02], [7.2, 2.44, 34.13], [0.05, 3.96, 33.12]], "relaxed_positions_A": [[7.92, 7.92, 6.72], [0.0, 1.97, 7.5], [1.98, 0.0, 9.25], [0.0, 0.0, 10.49], [1.98, 1.98, 10.51], [0.0, 1.98, 11.77], [1.98, 0.0, 13.36], [0.0, 0.0, 14.71], [1.98, 1.98, 14.71], [0.0, 1.98, 16.06], [1.98, 0.0, 17.68], [0.0, 0.0, 18.94], [1.98, 1.98, 18.94], [0.0, 1.98, 20.21], [1.98, 0.0, 21.83], [0.0, 0.0, 23.18], [1.98, 1.98, 23.18], [0.0, 1.98, 24.52], [1.97, 0.01, 26.14], [0.0, -0.0, 27.42], [1.98, 2.0, 27.42], [0.01, 1.98, 28.7], [2.0, 0.27, 30.36], [2.18, 2.22, 31.37], [7.92, 3.95, 6.72], [0.0, 5.94, 7.5], [1.98, 3.97, 9.25], [0.0, 3.96, 10.49], [1.98, 5.95, 10.51], [0.0, 5.95, 11.77], [1.98, 3.96, 13.36], [0.0, 3.96, 14.71], [1.98, 5.95, 14.71], [0.0, 5.95, 16.06], [1.98, 3.96, 17.68], [0.0, 3.96, 18.94], [1.98, 5.95, 18.94], [0.0, 5.95, 20.21], [1.98, 3.96, 21.83], [0.0, 3.96, 23.18], [1.98, 5.95, 23.18], [0.0, 5.95, 24.52], [1.97, 3.97, 26.15], [-0.0, 3.96, 27.44], [1.97, 5.96, 27.41], [7.92, 5.95, 28.7], [2.03, 4.26, 30.46], [2.01, 6.19, 31.45], [3.96, 7.92, 6.72], [3.97, 1.97, 7.5], [5.95, 0.0, 9.25], [3.97, 0.0, 10.49], [5.95, 1.98, 10.51], [3.97, 1.98, 11.77], [5.95, 0.0, 13.36], [3.96, 0.0, 14.71], [5.95, 1.98, 14.71], [3.96, 1.98, 16.06], [5.95, 0.0, 17.68], [3.96, 0.0, 18.94], [5.95, 1.98, 18.94], [3.96, 1.98, 20.21], [5.95, 0.0, 21.83], [3.96, 0.0, 23.18], [5.95, 1.98, 23.18], [3.96, 1.98, 24.52], [5.96, 7.92, 26.14], [3.96, -0.0, 27.38], [5.96, 1.97, 27.42], [3.98, 1.98, 28.66], [5.91, 7.65, 30.36], [5.94, 1.72, 31.48], [3.96, 3.95, 6.72], [3.97, 5.94, 7.5], [5.95, 3.97, 9.25], [3.97, 3.96, 10.49], [5.95, 5.95, 10.51], [3.97, 5.95, 11.77], [5.95, 3.96, 13.36], [3.96, 3.96, 14.71], [5.95, 5.95, 14.71], [3.96, 5.95, 16.06], [5.95, 3.96, 17.68], [3.96, 3.96, 18.94], [5.95, 5.95, 18.94], [3.96, 5.95, 20.21], [5.95, 3.96, 21.83], [3.96, 3.96, 23.18], [5.95, 5.95, 23.18], [3.96, 5.95, 24.52], [5.96, 3.95, 26.15], [3.97, 3.96, 27.4], [5.95, 5.93, 27.42], [3.95, 5.95, 28.65], [5.9, 3.65, 30.48], [5.75, 5.69, 31.35], [7.16, 6.3, 50.89], [5.57, 7.09, 49.92], [6.36, 0.74, 48.96], [7.15, 6.29, 48.25], [0.03, 7.87, 47.26], [6.37, 0.75, 46.24], [7.17, 6.3, 45.65], [5.58, 7.09, 44.62], [6.37, 0.75, 43.57], [7.16, 6.3, 43.06], [0.03, 7.88, 42.0], [6.37, 0.75, 40.95], [7.17, 6.3, 40.44], [5.58, 7.09, 39.38], [6.37, 0.75, 38.35], [7.17, 6.3, 37.78], [0.03, 7.88, 36.75], [6.36, 0.74, 35.76], [7.18, 6.32, 35.06], [5.62, 7.13, 34.09], [6.39, 0.83, 33.17], [3.98, 7.88, 50.89], [2.4, 0.74, 49.92], [3.19, 2.33, 48.96], [3.98, 7.88, 48.25], [4.78, 1.53, 47.26], [3.2, 2.33, 46.24], [4.0, 7.89, 45.65], [2.41, 0.75, 44.62], [3.2, 2.33, 43.57], [3.99, 7.88, 43.06], [4.79, 1.54, 42.0], [3.2, 2.34, 40.95], [3.99, 7.89, 40.44], [2.41, 0.75, 39.38], [3.2, 2.34, 38.35], [4.0, 7.88, 37.77], [4.78, 1.54, 36.75], [3.2, 2.31, 35.74], [4.0, -0.03, 35.01], [2.39, 0.75, 34.08], [3.18, 2.35, 33.12], [5.57, 3.12, 50.89], [3.98, 3.92, 49.92], [4.77, 5.5, 48.96], [5.57, 3.12, 48.25], [6.37, 4.7, 47.26], [4.79, 5.51, 46.24], [5.58, 3.13, 45.65], [3.99, 3.92, 44.62], [4.79, 5.51, 43.57], [5.58, 3.13, 43.06], [6.37, 4.71, 42.0], [4.79, 5.51, 40.95], [5.58, 3.13, 40.44], [3.99, 3.92, 39.38], [4.79, 5.5, 38.35], [5.58, 3.13, 37.77], [6.36, 4.72, 36.76], [4.8, 5.55, 35.74], [5.56, 3.16, 35.07], [4.0, 3.94, 34.05], [4.81, 5.53, 33.13], [2.4, 4.71, 50.89], [0.81, 5.5, 49.92], [1.6, 7.09, 48.96], [2.4, 4.71, 48.25], [3.2, 6.29, 47.26], [1.61, 7.09, 46.24], [2.41, 4.72, 45.65], [0.82, 5.5, 44.62], [1.61, 7.09, 43.57], [2.41, 4.71, 43.06], [3.2, 6.3, 42.0], [1.61, 7.09, 40.95], [2.41, 4.71, 40.44], [0.82, 5.5, 39.38], [1.62, 7.09, 38.35], [2.41, 4.71, 37.77], [3.2, 6.3, 36.75], [1.63, 7.11, 35.76], [2.44, 4.7, 35.07], [0.83, 5.46, 34.12], [1.62, 7.04, 33.17], [0.81, 1.54, 50.89], [7.15, 2.33, 49.92], [7.95, 3.92, 48.96], [0.81, 1.54, 48.25], [1.61, 3.12, 47.26], [0.03, 3.92, 46.24], [0.82, 1.54, 45.65], [7.17, 2.33, 44.62], [0.03, 3.92, 43.57], [0.82, 1.54, 43.06], [1.61, 3.13, 42.0], [0.03, 3.92, 40.95], [0.82, 1.54, 40.44], [7.17, 2.33, 39.38], [7.96, 3.92, 38.35], [0.82, 1.54, 37.78], [1.63, 3.11, 36.76], [0.04, 3.93, 35.76], [0.82, 1.55, 35.06], [7.18, 2.42, 34.12], [0.04, 3.93, 33.15]], "largest_force_eV_per_A": 0.039}, "notes_on_the_results": {"warnings": ["LaCuOS's bare levels, and so the dipole, are those of its partly filled plane, and may be far from a real surface's. So may the line-up, where the crystals hardly bond."]}, "run_times": ["structure search with the learned potential PET-MAD and D3 (201 atoms): 403 s on 16 vCPUs (AMD EPYC).", "r²SCAN+rVV10 potentials and edges of a bulk crystal in our DFT code, 2 runs (6 to 8 atoms): 4 s each on 16 vCPUs (AMD EPYC).", "HSE06 band edges of a bulk crystal in our DFT code, 2 runs (6 to 8 atoms): 6 to 9 s each on 16 vCPUs (AMD EPYC).", "r²SCAN+rVV10 relaxation of a slab in our DFT code, 3 runs (96 to 201 atoms): 37 to 918 s each on 16 vCPUs (AMD EPYC, Intel Xeon).", "r²SCAN+rVV10 single point of a slab in our DFT code (201 atoms): 232 s on 60 vCPUs (Intel Xeon).", "r²SCAN+rVV10 single point of a slab in our DFT code, 2 runs (96 to 105 atoms): 100 to 251 s each on 16 vCPUs (Intel Xeon)."]}